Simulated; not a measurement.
{"material": "P4₂/mnm MoO₂(100) on P4₂/mcm AgTaF₆(102)", "family": "metals on semiconductors and insulators", "design": {"substrate": "AgTaF6", "film": "MoO2 P4_2/mnm", "fit": 1}, "method": "One abrupt interface between two stoichiometric slabs in vacuum, at 0 K, with the film strained to the substrate. Indices are on the axes of each space group's standard setting. Each crystal was relaxed beforehand in r²SCAN+rVV10 in VASP. The learned potential PET-MAD ranked its faces and endings, and with D3 chose the arrangement, and but for magnetic metals and some other magnets set the film's thinning and inner displacements and each slab's far face, which DFT holds as they are. r²SCAN+rVV10 in our DFT code (PAW, 480 eV, dipole correction) relaxed up to 6 Å on each side of the interface, and the same atoms of each slab alone, for up to three pairs of endings. The values are those of the pair with the highest work of separation less the cost of its two cuts, which is the potential's less what the bare slabs gain in DFT. Band edges are those of the unstrained bulk crystals in HSE06, plus any spin–orbit shift from r²SCAN in VASP, lined up by the atoms' potentials in each slab's middle, and followed to the interface along any field there.", "check_against_measurements": {"summary": "The barriers were compared with published measurements on 249 pairs, whatever face was measured and with a pair's two barriers related by its measured gap, and were 0.45 eV off for electrons and 0.53 for holes (root mean square), with the largest misses on wide gaps. Their differences between two substrates under one metal beat predicting none, though for electrons only narrowly without the gaps of over 5 eV, but those between two metals on one substrate didn't: they were 0.44 eV off against 0.38, though 70% of those measured at 0.2 eV or more had the right sign. The works were compared with those of 62 pairs, mostly from liquid drops on ceramics or glass and then raised by 28% (the median by which the solid metals' calculated surface energies exceed their liquids' measured surface tensions), and were 0.76 J/m² too high on average, most of all on nitrides, SiC and diamond, and their differences were worse than predicting none (1.04 against 0.54 J/m²). The dipole is unchecked. Where two metals' barriers were calculated to differ by 0.65 eV or more, the measured difference was typically a third of that, so a ranking of metals is the calculation's, and may not hold in real contacts. The 25 electron barriers that were calculated at 0.6 eV or less, with 1.5 eV or more for holes, were 0.5 eV too low on average. About a fifth of the library was added after this comparison: most of its magnets, ordered alloys and semimetals, every crystal of over 24 atoms, and those with Pr, Nd or a noble gas. Eleven electron barriers with those metals, seven of them Cr's, were then 0.77 eV off, or 0.43 without Cr on BN, which was 2.2 eV too low. Three more were stopped unfinished.", "properties": {"electron barrier": {"bar": "missed, with an error in a change of substrate of 0.63 eV, against a bar of 0.40 and 1.31 for predicting no change", "least_change_taken_as_resolved": "0.65 eV"}, "hole barrier": {"bar": "missed, with an error in a change of substrate of 0.80 eV, against a bar of 0.40 and 1.71 for predicting no change", "least_change_taken_as_resolved": "0.8 eV"}}, "failed": {"a barrier's change between two metals on one substrate": "an error of 0.44 eV, against a bar of 0.40 and 0.38 for predicting no change", "work of separation": "an error in a change of 1.04 J/m², against a bar of 0.45 and 0.54 for predicting no change"}}, "known_limit": "Against measurements of liquid metals on crystals with a gap, this method's works of separation did worse than predicting no change. They are those of ideal, clean faces, and can be many times the measured ones, above all on diamond, SiC and nitrides.", "warnings": ["MoO₂ is taken to have no magnetic order, and so has no spin here, whether or not r²SCAN would give it a moment.", "Nothing tests how far the two crystals would react in time, or whether this interface could be grown. Other faces, endings or oxygen contents can give very different values."], "caution": "Some of these results are doubtful; see the notes after them.", "substrate": {"formula": "AgTaF6", "space_group": "P4_2/mcm", "lattice_lengths_A": [4.951, 4.951, 9.277], "face": "(102)", "cells_in_the_ending": 1, "outer_planes_before_relaxing": "F₂, F₂ at 0.7 Å, F₂ at 1.3 Å, Ag₂Ta₂ at 1.6 Å (the cut goes through a plane of F₄, and leaves it partly filled, with F₂)", "on_the_relaxed_bare_face": "each element's outermost atom lies at a depth of 0.0 Å for F, 1.6 Å for Ta and 1.9 Å for Ag", "hse06_gap_eV": 5.2, "r2scan_rvv10_gap_without_spin_orbit_coupling_eV": 3.81, "spin_orbit_coupling_included": true, "bare_ionisation_energy_eV": 8.56, "bare_electron_affinity_eV": 3.36}, "film": {"formula": "MoO2", "space_group": "P4_2/mnm", "lattice_lengths_A": [4.912, 4.912, 2.706], "face": "(100)", "cells_in_the_ending": 1, "outer_planes_before_relaxing": "O, Mo at 1.1 Å, O at 2.1 Å, O at 2.5 Å", "on_the_relaxed_bare_face": "each element's outermost atom lies at a depth of 0.0 Å for O and 1.4 Å for Mo", "note": "The lattice lengths are the unstrained crystal's, and the bare levels the strained film's.", "bare_work_function_eV": 6.09}, "fit": "5 cells of MoO₂(100) on 1 of AgTaF₆(102), with [010] along [010], in 67.2 Å² and 171 atoms; the film is strained by +0.8% and +0.3% in the plane and −1.0% along its normal", "values": {"electron_barrier_eV": 2.81, "hole_barrier_eV": 2.39, "work_of_separation_J_per_m2": 0.92, "shortest_distance_across_A": 2.0, "interface_dipole_eV": -0.08}, "standard_errors": {}, "definitions": {"electron_barrier_eV": "The substrate's conduction edge less the Fermi level.", "hole_barrier_eV": "The Fermi level less the substrate's valence edge.", "work_of_separation_J_per_m2": "The energy to part the interface into two relaxed slabs, with the film still strained.", "shortest_distance_across_A": "The shortest distance between an atom of the substrate and one of the film.", "interface_dipole_eV": "How far joining raises the film's levels against the substrate's, from where a common vacuum level puts them."}, "search": ["the learned potential PET-MAD, with D3's dispersion, relaxed 32 placings, and has a work of separation of 0.67 J/m² for this one", "AgTaF₆ ends, before relaxing and in one cell of its face, in F₂, F₂ at 0.7 Å, F₂ at 1.3 Å, Ag₂Ta₂ at 1.6 Å (the cut goes through a plane of F₄, and leaves it partly filled, with F₂)", "MoO₂ ends, before relaxing and in one cell of its face, in O, Mo at 1.1 Å, O at 2.1 Å, O at 2.5 Å"], "other_endings": [], "bonding": "shortest distance across 2.00 Å (O–Ta, the film's atom first); contacts within 1.17 times their covalent radii and 0.7 Å of both atoms' shortest: O–Ta 1.5 per nm² at 2.00 Å, Mo–F 4.5 per nm² at 2.06–2.22 Å, O–Ag 3.0 per nm² at 2.27–2.30 Å", "structure": {"cell_A": [[4.951, 0.0, 0.0], [0.0, 13.568, 0.0], [0.0, 0.0, 46.08]], "symbols": "F F F F F F Ag Ag Ta Ta F F F F F F F F F F F F Ag Ag Ta Ta F F F F F F F F F F F F Ag Ag Ta Ta F F F F F F F F F F F F Ag Ag Ta Ta F F F F F F F F F F F F Ag Ag Ta Ta F F F F F F F F F F F F Ag Ag Ta Ta F F F F F F O Mo O O Mo O O Mo O O Mo O O Mo O O Mo O O Mo O O Mo O O Mo O O Mo O O Mo O O Mo O O Mo O O Mo O O Mo O O Mo O O Mo O O Mo O O Mo O O Mo O O Mo O O Mo O O Mo O O Mo O O Mo O", "substrate_atoms": 96, "positions_from_the_learned_potential_A": [[3.42, 0.68, 6.63], [1.53, 7.42, 6.61], [3.65, 5.95, 7.6], [1.32, 12.75, 7.61], [3.52, 8.76, 7.77], [1.43, 1.98, 7.81], [0.07, 3.77, 8.57], [4.86, 10.54, 8.59], [2.42, 7.25, 8.24], [2.53, 0.47, 8.25], [1.27, 5.82, 8.77], [3.7, 12.61, 8.77], [1.17, 8.45, 9.09], [3.79, 1.66, 9.12], [1.62, 0.42, 9.95], [3.34, 7.22, 9.93], [3.35, 4.4, 10.14], [1.6, 11.18, 10.14], [3.87, 9.95, 10.89], [1.07, 3.18, 10.89], [3.44, 12.54, 11.53], [1.52, 5.77, 11.54], [4.87, 7.54, 11.67], [0.06, 0.76, 11.66], [2.49, 10.92, 11.81], [2.46, 4.14, 11.81], [1.54, 9.29, 12.05], [3.41, 2.51, 12.04], [1.12, 11.87, 12.73], [3.83, 5.08, 12.73], [1.52, 3.88, 13.44], [3.44, 10.66, 13.44], [3.44, 7.92, 13.56], [1.52, 1.14, 13.56], [3.83, 13.5, 14.27], [1.12, 6.72, 14.27], [3.44, 2.54, 14.87], [1.52, 9.32, 14.87], [0.0, 11.1, 15.19], [0.0, 4.32, 15.19], [2.48, 0.92, 15.19], [2.48, 7.71, 15.19], [1.52, 12.88, 15.51], [3.44, 6.09, 15.51], [1.12, 1.91, 16.12], [3.83, 8.7, 16.12], [1.52, 7.49, 16.83], [3.44, 0.71, 16.83], [3.44, 11.54, 16.94], [1.52, 4.75, 16.94], [3.83, 3.55, 17.65], [1.12, 10.33, 17.65], [3.44, 6.15, 18.26], [1.52, 12.94, 18.26], [0.0, 1.14, 18.58], [0.0, 7.93, 18.58], [2.48, 4.54, 18.58], [2.48, 11.32, 18.58], [1.52, 2.92, 18.9], [3.44, 9.7, 18.9], [1.12, 5.52, 19.5], [3.83, 12.31, 19.5], [1.52, 11.11, 20.21], [3.44, 4.32, 20.21], [3.44, 1.58, 20.33], [1.52, 8.36, 20.33], [3.83, 7.16, 21.04], [1.12, 0.38, 21.04], [3.57, 9.83, 21.64], [1.56, 2.92, 21.7], [0.09, 4.85, 21.91], [0.35, 11.7, 22.26], [2.55, 8.26, 21.92], [2.51, 1.3, 21.97], [1.46, 6.74, 22.35], [3.33, 13.16, 22.26], [1.23, 9.34, 22.82], [3.95, 2.17, 22.88], [1.59, 1.13, 23.62], [3.5, 7.95, 23.55], [2.98, 4.73, 23.27], [2.43, 9.98, 25.24], [4.38, 11.07, 24.57], [0.77, 4.14, 24.33], [3.77, 13.38, 25.1], [1.5, 6.6, 24.97], [0.16, 8.67, 25.16], [0.01, 1.9, 25.2], [3.03, 11.74, 25.77], [2.38, 4.94, 25.05], [2.27, 10.78, 27.4], [2.8, 3.17, 25.6], [1.6, 12.28, 24.69], [4.01, 5.81, 25.21], [2.27, 5.21, 27.04], [2.11, 13.16, 27.05], [0.68, 1.17, 39.47], [0.53, 13.38, 38.14], [4.33, 1.17, 37.26], [1.93, 13.38, 36.92], [2.97, 1.17, 35.74], [4.04, 13.38, 34.72], [1.56, 1.17, 34.45], [0.51, 13.38, 33.34], [4.39, 1.16, 32.24], [1.92, 13.4, 32.01], [2.98, 1.05, 30.91], [4.06, 13.36, 29.72], [1.56, 1.15, 29.42], [0.52, 13.23, 28.44], [4.93, 1.25, 27.39], [0.68, 3.89, 39.47], [0.53, 2.53, 38.14], [4.33, 3.89, 37.26], [1.93, 2.53, 36.92], [2.97, 3.88, 35.74], [4.04, 2.53, 34.72], [1.56, 3.88, 34.45], [0.51, 2.53, 33.34], [4.4, 3.9, 32.28], [1.96, 2.52, 31.91], [3.01, 4.0, 30.96], [3.99, 2.55, 29.87], [1.68, 3.87, 29.43], [0.41, 2.6, 28.65], [0.13, 3.82, 27.2], [0.68, 6.6, 39.47], [0.53, 5.24, 38.14], [4.33, 6.6, 37.26], [1.93, 5.24, 36.92], [2.97, 6.6, 35.74], [4.04, 5.24, 34.72], [1.56, 6.6, 34.45], [0.51, 5.24, 33.34], [4.4, 6.58, 32.28], [1.89, 5.23, 32.01], [3.0, 6.46, 30.96], [4.11, 5.24, 29.77], [1.67, 6.58, 29.44], [0.55, 5.22, 28.48], [0.12, 6.67, 27.29], [0.68, 9.31, 39.47], [0.53, 7.96, 38.14], [4.33, 9.31, 37.26], [1.93, 7.95, 36.92], [2.97, 9.31, 35.74], [4.04, 7.95, 34.72], [1.56, 9.31, 34.45], [0.51, 7.96, 33.34], [4.39, 9.32, 32.25], [1.97, 7.95, 31.93], [2.97, 9.43, 30.95], [3.96, 7.94, 29.88], [1.54, 9.3, 29.51], [0.41, 7.87, 28.7], [0.05, 9.23, 27.41], [0.68, 12.03, 39.47], [0.53, 10.67, 38.14], [4.33, 12.03, 37.26], [1.93, 10.67, 36.92], [2.97, 12.02, 35.74], [4.04, 10.67, 34.72], [1.56, 12.03, 34.45], [0.51, 10.67, 33.34], [4.43, 12.03, 32.28], [1.92, 10.67, 32.02], [3.02, 12.04, 30.93], [4.04, 10.69, 29.76], [1.56, 12.04, 29.61], [0.51, 10.78, 28.52], [4.53, 11.95, 27.18]], "relaxed_positions_A": [[3.42, 0.68, 6.63], [1.53, 7.42, 6.61], [3.65, 5.95, 7.6], [1.32, 12.75, 7.61], [3.52, 8.76, 7.77], [1.43, 1.98, 7.81], [0.07, 3.77, 8.57], [4.86, 10.54, 8.59], [2.42, 7.25, 8.24], [2.53, 0.47, 8.25], [1.27, 5.82, 8.77], [3.7, 12.61, 8.77], [1.17, 8.45, 9.09], [3.79, 1.66, 9.12], [1.62, 0.42, 9.95], [3.34, 7.22, 9.93], [3.35, 4.4, 10.14], [1.6, 11.18, 10.14], [3.87, 9.95, 10.89], [1.07, 3.18, 10.89], [3.44, 12.54, 11.53], [1.52, 5.77, 11.54], [4.87, 7.54, 11.67], [0.06, 0.76, 11.66], [2.49, 10.92, 11.81], [2.46, 4.14, 11.81], [1.54, 9.29, 12.05], [3.41, 2.51, 12.04], [1.12, 11.87, 12.73], [3.83, 5.08, 12.73], [1.52, 3.88, 13.44], [3.44, 10.66, 13.44], [3.44, 7.92, 13.56], [1.52, 1.14, 13.56], [3.83, 13.5, 14.27], [1.12, 6.72, 14.27], [3.44, 2.54, 14.87], [1.52, 9.32, 14.87], [0.0, 11.1, 15.19], [0.0, 4.32, 15.19], [2.48, 0.92, 15.19], [2.48, 7.71, 15.19], [1.52, 12.88, 15.51], [3.44, 6.09, 15.51], [1.12, 1.91, 16.12], [3.83, 8.7, 16.12], [1.52, 7.49, 16.83], [3.44, 0.71, 16.83], [3.44, 11.54, 16.94], [1.52, 4.75, 16.94], [3.83, 3.55, 17.65], [1.12, 10.33, 17.65], [3.44, 6.15, 18.26], [1.52, 12.94, 18.26], [0.0, 1.14, 18.58], [0.0, 7.93, 18.58], [2.48, 4.54, 18.58], [2.48, 11.32, 18.58], [1.52, 2.92, 18.9], [3.44, 9.7, 18.9], [1.12, 5.52, 19.5], [3.83, 12.31, 19.5], [1.52, 11.11, 20.21], [3.44, 4.32, 20.21], [3.44, 1.58, 20.33], [1.52, 8.36, 20.33], [3.83, 7.16, 21.04], [1.12, 0.38, 21.04], [3.56, 9.83, 21.64], [1.56, 2.92, 21.69], [0.1, 4.84, 21.9], [0.36, 11.71, 22.28], [2.55, 8.26, 21.93], [2.52, 1.3, 21.97], [1.47, 6.73, 22.34], [3.32, 13.15, 22.24], [1.24, 9.34, 22.84], [3.96, 2.15, 22.88], [1.58, 1.14, 23.62], [3.52, 7.92, 23.53], [3.01, 4.72, 23.26], [2.48, 9.94, 25.24], [4.38, 11.08, 24.48], [0.8, 4.14, 24.3], [3.76, 13.38, 25.06], [1.54, 6.6, 24.94], [0.18, 8.67, 25.16], [0.02, 1.91, 25.22], [3.06, 11.73, 25.73], [2.4, 4.94, 25.04], [2.19, 10.78, 27.34], [2.8, 3.17, 25.61], [1.59, 12.23, 24.66], [4.05, 5.77, 25.21], [2.28, 5.22, 27.03], [2.06, 13.18, 27.0], [0.65, 1.18, 39.45], [0.5, 13.39, 38.11], [4.29, 1.18, 37.24], [1.9, 13.39, 36.89], [2.93, 1.18, 35.71], [4.01, 13.39, 34.7], [1.53, 1.18, 34.42], [0.48, 13.39, 33.31], [4.35, 1.16, 32.22], [1.87, 13.4, 31.98], [2.95, 1.05, 30.87], [4.05, 13.36, 29.71], [1.56, 1.16, 29.36], [0.51, 13.22, 28.39], [4.82, 1.26, 27.39], [0.65, 3.89, 39.45], [0.5, 2.53, 38.11], [4.29, 3.89, 37.24], [1.9, 2.53, 36.89], [2.93, 3.89, 35.71], [4.01, 2.53, 34.7], [1.53, 3.89, 34.42], [0.48, 2.54, 33.31], [4.35, 3.91, 32.26], [1.91, 2.53, 31.88], [2.98, 4.02, 30.91], [3.98, 2.54, 29.86], [1.7, 3.88, 29.35], [0.37, 2.6, 28.63], [0.12, 3.79, 27.2], [0.65, 6.61, 39.45], [0.5, 5.25, 38.11], [4.29, 6.61, 37.24], [1.9, 5.25, 36.89], [2.93, 6.6, 35.71], [4.01, 5.25, 34.7], [1.53, 6.61, 34.42], [0.48, 5.25, 33.31], [4.36, 6.59, 32.25], [1.84, 5.24, 31.96], [2.98, 6.47, 30.92], [4.14, 5.24, 29.76], [1.71, 6.6, 29.35], [0.57, 5.25, 28.45], [0.12, 6.72, 27.24], [0.65, 9.32, 39.45], [0.5, 7.96, 38.11], [4.29, 9.32, 37.24], [1.9, 7.96, 36.89], [2.93, 9.32, 35.71], [4.01, 7.96, 34.7], [1.53, 9.32, 34.42], [0.48, 7.96, 33.31], [4.34, 9.32, 32.23], [1.9, 7.96, 31.9], [2.93, 9.43, 30.91], [3.95, 7.95, 29.86], [1.54, 9.31, 29.46], [0.38, 7.88, 28.67], [-0.05, 9.22, 27.38], [0.65, 12.03, 39.45], [0.5, 10.68, 38.11], [4.29, 12.03, 37.24], [1.9, 10.67, 36.89], [2.93, 12.03, 35.71], [4.01, 10.67, 34.7], [1.53, 12.03, 34.42], [0.48, 10.68, 33.31], [4.38, 12.03, 32.24], [1.88, 10.67, 31.98], [3.0, 12.07, 30.88], [4.03, 10.7, 29.76], [1.53, 12.04, 29.57], [0.48, 10.79, 28.48], [4.48, 11.95, 27.12]], "largest_force_eV_per_A": 0.204}, "notes_on_the_results": {"warnings": ["AgTaF₆'s bare levels, and so the dipole, are those of its partly filled plane, and may be far from a real surface's. So may the line-up, where the crystals hardly bond.", "The joined cell has rearranged, moving an atom of F in AgTaF₆ by 2.7 Å, and another search could end elsewhere."]}, "run_times": ["structure search with the learned potential PET-MAD and D3 (171 atoms): 561 s on 16 vCPUs (AMD EPYC).", "r²SCAN+rVV10 potentials and edges of a bulk crystal in our DFT code (16 atoms): 7 s on 16 vCPUs (AMD EPYC).", "HSE06 band edges of a bulk crystal in our DFT code (16 atoms): 9 s on 16 vCPUs (AMD EPYC).", "r²SCAN+rVV10 relaxation of a slab in our DFT code, 3 runs (75 to 171 atoms): 96 to 1,251 s each on 16 vCPUs (Intel Xeon).", "r²SCAN+rVV10 single point of a slab in our DFT code (171 atoms): 250 s on 60 vCPUs (AMD EPYC).", "r²SCAN+rVV10 single point of a slab in our DFT code, 2 runs (75 to 96 atoms): 95 to 186 s each on 16 vCPUs (AMD EPYC, Intel Xeon)."]}